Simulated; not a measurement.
{"series": "Adsorption of the compounds MCl4 on bare monoclinic ZrO₂(001)", "what_changes": "the central atom M", "about": "These values are gathered from the members' own records, and the series may have further members that aren't given here. A pair of members is compared in the methods that have both. The methods disagree on it if two put it in opposite orders, each by more than any stated margin, and it's otherwise too close to tell if one is within that margin. Signs are counted likewise. A percentage is null where the mean size is within the margin. Agreement between methods doesn't show that they're right.", "quantities": [{"quantity": "adsorption energy, in eV", "methods_and_checks": ["Plane-wave PAW DFT, with one adsorbate in a periodic slab's cell. A learned potential proposed the poses, r²SCAN+rVV10 relaxed the best, and the other functionals took its lowest structure, which they relaxed again on metals and left as it was elsewhere, so another form may be lower in them. Each value is for the lowest structure found in which the adsorbate stays whole, counted from the clean slab and the free adsorbate, and is negative for binding. A member that reacted in every start, or in effect in its lowest structure, is missing. Reactions weren't searched for and no barrier was calculated, so a member with no remark on a lower product may be only metastable too. Members can also differ in their cell, as each one's coverage shows, and unlike surfaces in their slab's thickness and in how fully they're ended."], "members": [{"member": "SiCl4", "note": "0.9 per nm²; Cl bonded to the surface's Zr at 2.61 Å; counted from a metastable form of the clean slab; the search also met a lower product of a reaction, at -3.45 eV in r²SCAN+rVV10; its class is unchecked against measurements", "r²SCAN+rVV10": -1.96, "rev-vdW-DF2": -1.54, "RPBE-D3": -1.02, "HSE06-D3": -2.3, "ωB97M-V": -2.15}, {"member": "TiCl4", "note": "0.9 per nm²; Ti bonded to the surface's O at 1.73 Å; counted from a metastable form of the clean slab; the search also met a lower product of a reaction, at -4.07 eV in r²SCAN+rVV10; its class is unchecked against measurements", "r²SCAN+rVV10": -3.04, "rev-vdW-DF2": -2.48, "RPBE-D3": -2.06, "HSE06-D3": -3.4, "ωB97M-V": -3.26}, {"member": "HfCl4", "note": "0.9 per nm²; Hf bonded to the surface's O at 1.97 Å, with 1 Hf–Cl bond much stretched, with 2 Zr–O bonds of the slab opened; counted from a metastable form of the clean slab; its class is unchecked against measurements; its own record has a doubt", "r²SCAN+rVV10": -4.29, "rev-vdW-DF2": -3.61, "RPBE-D3": -2.93, "HSE06-D3": -4.67, "ωB97M-V": -4.61}], "agreement": {"margin": 0.05, "all methods": {"on_each_member's_sign": {"agree": 3, "disagree": 0}, "on_each_pair's_order": {"agree": 3, "disagree": 0}}, "rev-vdW-DF2 against r²SCAN+rVV10": {"on_each_member's_sign": {"agree": 3, "disagree": 0}, "on_each_pair's_order": {"agree": 3, "disagree": 0}, "mean_difference": 0.553, "mean_absolute_difference_as_percent_of_the_mean_size": 17.9, "mean_absolute_difference_in_changes_between_members_as_percent_of_their_mean_size": 11.2}, "RPBE-D3 against r²SCAN+rVV10": {"on_each_member's_sign": {"agree": 3, "disagree": 0}, "on_each_pair's_order": {"agree": 3, "disagree": 0}, "mean_difference": 1.09, "mean_absolute_difference_as_percent_of_the_mean_size": 35.3, "mean_absolute_difference_in_changes_between_members_as_percent_of_their_mean_size": 18.0}, "HSE06-D3 against r²SCAN+rVV10": {"on_each_member's_sign": {"agree": 3, "disagree": 0}, "on_each_pair's_order": {"agree": 3, "disagree": 0}, "mean_difference": -0.36, "mean_absolute_difference_as_percent_of_the_mean_size": 11.6, "mean_absolute_difference_in_changes_between_members_as_percent_of_their_mean_size": 1.7}, "ωB97M-V against r²SCAN+rVV10": {"on_each_member's_sign": {"agree": 3, "disagree": 0}, "on_each_pair's_order": {"agree": 3, "disagree": 0}, "mean_difference": -0.243, "mean_absolute_difference_as_percent_of_the_mean_size": 7.9, "mean_absolute_difference_in_changes_between_members_as_percent_of_their_mean_size": 5.6}}}]}